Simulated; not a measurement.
{"formula": "Ca2Ir3Ga5", "space_group": "Ibam", "property": "orbital make-up of the electronic states", "method": {"name": "r²SCAN, with Löwdin's projections of the states", "program": "our DFT code", "known_error": "In our tests on 61 crystals, our DFT code and VASP agreed within 0.05 eV on a centre and 1 point on a share nine times in ten, but another choice of orbitals often changes a share by 10 to 60% of itself, and typically moves a centre by 0.1 eV, or by 0.3 for an early metal's d and 0.7 for a metal's p."}, "notes": ["Our DFT code projects the states on free atoms' orbitals, made orthogonal by Löwdin's method, and our own script averages over energy, so counts and shares are approximate.", "A shell's centre is the mean energy of the middle 80% of its filled states, over all its element's atoms, and its marks are the means around their 10% and 90% points. Its count includes its share of the bonds, so a formally empty shell has one too.", "Energies are from the Fermi level, and states are counted down to −12 eV, or −17 for Ga 4s and Ga 4p. A shell may have gaps between its marks, so its centre is a mean and needn't be a level. Weight in a distant band can pull a mark far out, and the centre too.", "Densities of states are of both spins, and are converged to about 5%, except beside narrow peaks and in dips. Those at the Fermi level are averaged over about 0.1 eV, so beside a steep edge they take in its tail.", "The rest of the states lies in shells that aren't named, such as most elements' outer s, or in no orbital, as between the atoms. Most metals' empty p shells aren't projected on, so their neighbours' counts and shares take in part of that weight.", "The empty d shell of Ca is projected on for the shares, and not for the counts.", "The d shell of Ca is wide enough to take in part of the neighbours' states, so its weight at the Fermi level can be too high.", "These states are calculated without spin–orbit coupling, which would split Ir 5d."], "values": {"filled_shells": {"Ir 5d": {"electrons_per_atom": 8.2, "centre_eV": -2.61, "lower_mark_eV": -4.6, "upper_mark_eV": -1.0}, "Ga 4s": {"electrons_per_atom": 1.2, "centre_eV": -6.57, "lower_mark_eV": -9.3, "upper_mark_eV": -2.1}, "Ga 4p": {"electrons_per_atom": 2.3, "centre_eV": -3.28, "lower_mark_eV": -7.4, "upper_mark_eV": -0.5}}, "states_at_the_fermi_level_per_eV_per_atom": 0.49, "mean_states_per_eV_per_atom_in_ranges_from_the_fermi_level": {"−1.5 to 0 eV": 0.56, "−0.3 to 0 eV": 0.5, "0 to 0.3 eV": 0.42, "0 to 1.5 eV": 0.31}, "shares_at_the_fermi_level_percent": {"Ga 4p": 43, "Ir 5d": 33, "Ca 3d": 14, "Ga 4s": 4, "the rest": 6}, "states_at_the_fermi_level_per_eV_per_atom_of_its_element": {"Ca 3d": 0.33, "Ir 5d": 0.54, "Ga 4s": 0.041, "Ga 4p": 0.42}}, "structure": {"cell": {"a": 9.736, "b": 12.756, "c": 5.809}, "sites": [["Ca", "8j", 0.2289, 0.3543, 0], ["Ir", "4a", 0, 0, 0.25], ["Ir", "8j", 0.0827, 0.6497, 0], ["Ga", "4b", 0.5, 0, 0.25], ["Ga", "8g", 0, 0.2027, 0.25], ["Ga", "8j", 0.182, 0.0828, 0]], "relaxed_in": "r²SCAN", "starting_structure": "a guess, made by putting other elements into another crystal's structure, and relaxing or resizing it with learned potentials"}, "ground_state": {"method": "r²SCAN", "program": "our DFT code", "energy_above_hull_meV_per_atom": 0, "magnetic_order": "none"}, "notes_on_the_results": {"notes": ["Within 1.5 eV of the Fermi level the density of states, per eV and atom and averaged over about 0.1 eV, is highest (0.81) at −1.20 eV. Within 1.5 eV of the Fermi level it is lowest (0.21) at +1.20 eV."]}, "run_times": {"this_property": ["Our DFT code, r²SCAN single point with density of states, 2 runs (20 atoms, 7×7×7 k-mesh, 13×13×13 k-mesh for the density of states): 2.4 to 2.8 min each on 16 vCPUs (AMD EPYC).", "Of these, the runs added for the analysis of the shells (methods run: r²SCAN) used 38 vCPU-minutes.", "Of these, the runs added for the analysis of the Fermi level (methods run: r²SCAN) used 45 vCPU-minutes.", "A calculation may also rest on runs that weren't added for it."]}}